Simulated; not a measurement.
{"property": "local vibrational modes of a defect", "host": "polar orthorhombic HfO₂", "formula": "HfO2", "defect": "Si on a site of Hf", "symbol": "Si_Hf", "charge": "-2", "space_group_of_the_host": "Pca2_1", "series": ["Local modes of an atom on a site of Hf in polar orthorhombic HfO₂", "Local modes of Si_Hf in polar orthorhombic HfO₂, by charge", "Local modes of Si_Hf(-2) across hosts"], "method": "Every value is calculated by DFT, and not measured, in the plane-wave PAW program VASP 6.6.1, and is in the meta-GGA r²SCAN unless it's under another method's name. The cell has 96 sites, on the lattice of r²SCAN in our DFT code, with one mean-value k-point, a cutoff of 500 eV and the PAW files Hf_sv_GW, O_GW_new and Si. Its charge has a uniform background, and its forces no correction for that. Each run began with a rough one in PBEsol, from neutral atoms, whose mismatch in charge can set off a BRMIX warning there. The form and spin that it starts from were the lowest at this charge in HSE06, in a search of many sites, shapes and spins in our DFT code, on an earlier build, in which this charge is stable for some Fermi levels. That leaves out states whose carrier spreads into the host's bands. Such a search misses a lower form in about 4% of cases. r²SCAN relaxed that start, and moved the light atom (Si#1) by ±0.02 Å along three axes. The other force constants began as the perfect supercell's in r²SCAN, with guessed springs for new bonds. Those that a local mode needs were then calculated, by further moves along it, until at least 95% of it lay along calculated moves. That analysis is by our own code. To compare methods, the screened hybrid HSE06 and the GGAs PBEsol and RPBE were each set to relax the defect in that cell, and to move one light atom there along its stiffest axis. All keep that one lattice. Each method's own would change its values. There is no dispersion term, spin–orbit coupling, temperature or zero-point expansion of the lattice.", "lab_check": "For modes of heavier atoms, r²SCAN passed a check against 45 measured lines in semiconductors, with none in an oxide. It found no mode for one. Its harmonic values of the rest were 2.0% off on average and 9% at worst, and its changes between defects in one host were 8% off, with the right sign in 269 of the 270 that were over 3%. HSE06 was about 2% off, and PBEsol and RPBE 3 to 4% too low. Over both H and heavier atoms, 45 isotope shifts were 4.6% off. Most of the measured lines were read in abstracts, reviews and tables, and no mode in a gap of the host's bands was among them.", "known_error": "In 95 defects in oxides, nitrides and other crystals with wide gaps, a cell of about twice this size changed local modes by 0.5% on average and 2.6% at most, but for one that relaxed otherwise. A 2×2×2 k-mesh changed those of about 120 defects by 0.2% on average and 3% at most. Harder PAW files at 950 eV changed 115 defects' modes by 0.5% on average and 7% at most. Moving every atom changed three defects' by at most 0.2%. A mode near a band's edge can count as local in one cell and not in another, and one can be missed if it's weakly localised, above all in a gap, or if it lies mostly on a displaced neighbour. Under 1,000 cm⁻¹ HSE06's values, which come from its forces, are now and then rough. ", "definitions": "A local mode here lies outside the perfect crystal's phonon bands (over 1% above their top, or in a gap and 2.5% clear of them), and has at least 30% of its kinetic energy on the light atoms and their neighbours. The defect's other atoms may have modes of their own, which are given apart, and only where they were calculated and lie over 2% above the bands. The point group is that of the atoms within about 3 Å of the defect, to 0.05 Å. Modes that it makes degenerate are given as one, at their mean, since the cell's shape and its k-points can split them, and can lower the point group too. Wavenumbers are harmonic unless they're called anharmonic, and are for each element's commonest isotope. Whether a mode shows in infrared absorption or Raman scattering isn't calculated. A light atom's force constants and own wavenumbers are with every other atom held, along its three principal axes, and aren't lines of a spectrum. Its quartiles are those of the wavenumbers among which its kinetic energy along that axis is shared once all atoms move. Inside the host's bands these are rough, since they rest mostly on the perfect crystal's force constants, and are no sharp lines. A small v is a vacancy.", "structure_in_r²SCAN": {"shape": "One Si lies 0.50 Å from a 7-fold site of Hf, with 3 O at 1.75 to 1.83 Å.", "point_group": "C1", "atoms_Å": {"Si#1": "0.000 0.000 0.000", "O#2": "-0.870 1.404 -0.571", "O#3": "1.608 0.532 -0.685", "O#4": "0.431 0.570 1.688"}, "largest_force_left_eV/Å": 0.007}, "electrons_in_r²SCAN": {"net_spin_μB": 0, "least_gap_within_one_spin_at_the_k_point_eV": 1.52, "energies_of_other_net_spins_above_it_unrelaxed_eV": {"2 μB": 1.71}}, "top_of_the_host's_phonon_bands_in_r²SCAN": "786 cm⁻¹, from the force constants of a perfect cell of 144 sites. Those lack the long-range field of the longest longitudinal optical waves, which may lie higher, or in a gap. Without that field a gap among the optical bands can also close, and a mode in it then isn't listed.", "local_modes": "In r²SCAN none was found about Si#1, whose motion is shared among the host's own modes, or only weakly localised.", "light_atoms_in_r²SCAN": [{"atom": "Si#1", "neighbours_Å": {"O#2": 1.748, "O#3": 1.827, "O#4": 1.833}, "principal_axes": [{"axis": "-0.38 0.92 -0.11", "force_constant_eV/Å²": 18.7, "own_wavenumber_cm⁻¹": 427, "quartiles_cm⁻¹": [310, 370, 450]}, {"axis": "0.78 0.38 0.50", "force_constant_eV/Å²": 15.3, "own_wavenumber_cm⁻¹": 386, "quartiles_cm⁻¹": [330, 380, 400]}, {"axis": "-0.50 -0.10 0.86", "force_constant_eV/Å²": 12.4, "own_wavenumber_cm⁻¹": 347, "quartiles_cm⁻¹": [280, 340, 380]}]}], "own_wavenumber_of_Si#1_along_its_stiffest_axis": {"by_method_cm⁻¹": {"r²SCAN": 427, "HSE06": 427, "PBEsol": 389, "RPBE": 394}, "methods'_range_as_%_of_their_mean": 9.2}, "bonds_by_method_Å": {"Si#1–O#2": {"r²SCAN": 1.748, "HSE06": 1.751, "PBEsol": 1.776, "RPBE": 1.776}}, "host_crystal": {"primitive_cell_Å": ["0.0000 5.0301 0.0000", "0.0000 0.0000 5.0588", "5.2461 0.0000 0.0000"], "supercell_matrices": {"96 sites": [[0, 0, 2], [1, 2, 0], [-2, 0, 1]]}}, "run_times": ["r²SCAN relaxation, force constants and local modes, in VASP, in the small cell (96 atoms): 3,373 s on 16 vCPUs (Intel Xeon).", "HSE06 relaxation and displacements, in VASP, in the small cell (96 atoms): 5,196 s on 32 vCPUs (Intel Xeon).", "PBEsol relaxation and displacements, in VASP, in the small cell (96 atoms): 1,013 s on 16 vCPUs (Intel Xeon).", "RPBE relaxation and displacements, in VASP, in the small cell (96 atoms): 1,821 s on 16 vCPUs (AMD EPYC).", "r²SCAN single point at another spin, in VASP, in the small cell (96 atoms): 185 s on 32 vCPUs (AMD EPYC)."]}